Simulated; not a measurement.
{"material": "Pm-3n V₃Si(111) on P-3m1 GeSb₄Te₇(0001)", "family": "metals on semiconductors and insulators", "design": {"substrate": "GeSb4Te7", "film": "V3Si", "fit": 1}, "method": "Our DFT code. r²SCAN+rVV10 with PAW at 480 eV and a dipole correction, on two stoichiometric slabs that meet at one interface, in vacuum. A metal's slab is about 12 Å thick, and another's about 18 to 22 Å, or less in the densest crystals. The learned potential PET-MAD, with D3, thins the strained film, relaxes each slab's far face, and searches the placings of a few stored endings. It moves a magnetic metal, and some other magnets, only as a whole, and those thin as a usual metal does. For up to three pairs of endings, DFT then relaxes up to 6 Å on each side of the interface, with the rest of the film rigid, and the same atoms of each slab alone. The values are those of the pair with the highest work of separation less the cost of its two cuts, which is the potential's less what the bare slabs gain in DFT. Band edges are the unstrained bulk crystals' in HSE06, plus spin–orbit shifts from r²SCAN in VASP where an element is as heavy as Cu (in a magnet, only with Se, Br, Te or I). They are lined up by the atoms' potentials in each slab's middle, and followed to the interface along any field there. Where a metal's carriers enter r²SCAN's own bands, they are read just behind the relaxed atoms. The crystals were relaxed once beforehand in VASP's r²SCAN+rVV10, and PET-MAD ranked their faces.", "check_against_measurements": {"summary": "The barriers were compared with published measurements on 249 pairs, whatever face was measured and with a pair's two barriers related by its measured gap, and were 0.45 eV off for electrons and 0.53 for holes (root mean square), with the largest misses on wide gaps. Their differences between two substrates under one metal beat predicting none, though for electrons only narrowly without the gaps of over 5 eV, but those between two metals on one substrate didn't: they were 0.44 eV off against 0.38, though 70% of those measured at 0.2 eV or more had the right sign. The works were compared with those of 62 pairs, mostly from liquid drops on ceramics or glass and then raised by 28% (the median by which the solid metals' calculated surface energies exceed their liquids' measured surface tensions), and were 0.76 J/m² too high on average, most of all on nitrides, SiC and diamond, and their differences were worse than predicting none (1.04 against 0.54 J/m²). The dipole is unchecked. Where two metals' barriers were calculated to differ by 0.65 eV or more, the measured difference was typically a third of that, so a ranking of metals is the calculation's, and may not hold in real contacts. The 25 electron barriers that were calculated at 0.6 eV or less, with 1.5 eV or more for holes, were 0.5 eV too low on average. About a fifth of the library was added after this comparison: most of its magnets, ordered alloys and semimetals, every crystal of over 24 atoms, and those with Pr, Nd or a noble gas. Eleven electron barriers with those metals, seven of them Cr's, were then 0.77 eV off, or 0.43 without Cr on BN, which was 2.2 eV too low. Three more were stopped unfinished.", "properties": {"electron barrier": {"bar": "missed, with an error in a change of substrate of 0.63 eV, against a bar of 0.40 and 1.31 for predicting no change", "least_change_taken_as_resolved": "0.65 eV"}, "hole barrier": {"bar": "missed, with an error in a change of substrate of 0.80 eV, against a bar of 0.40 and 1.71 for predicting no change", "least_change_taken_as_resolved": "0.8 eV"}}, "failed": {"a barrier's change between two metals on one substrate": "an error of 0.44 eV, against a bar of 0.40 and 0.38 for predicting no change", "work of separation": "an error in a change of 1.04 J/m², against a bar of 0.45 and 0.54 for predicting no change"}}, "known_limit": "Against measurements of liquid metals on crystals with a gap, this method's works of separation did worse than predicting no change. They are those of ideal, clean faces, and can be many times the measured ones, above all on diamond, SiC and nitrides.", "no_result": "The band edges of bulk GeSb₄Te₇ couldn't be calculated, so no DFT was run on the interface. The electrons did not reach self-consistency.", "run_times": ["r²SCAN+rVV10 potentials and edges of a bulk crystal in our DFT code (12 atoms): 17 s on 16 vCPUs (AMD EPYC).", "HSE06 band edges of a bulk crystal in our DFT code (12 atoms): 36 s on 16 vCPUs (AMD EPYC).", "a step, with no result: 393 s on 16 vCPUs (AMD EPYC).", "structure search with the learned potential PET-MAD and D3 (192 atoms): 1,226 s on 16 vCPUs (AMD EPYC)."]}